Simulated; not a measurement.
{"property": "nucleation of a metal on a surface: a small cluster, flat against heaped", "metal": "Ag", "atoms": 3, "substrate": "monolayer 1T-HfS₂", "series": ["Ag clusters on monolayer 1T-HfS₂, by the number of atoms", "Clusters of 3 atoms on monolayer 1T-HfS₂, by the metal", "Clusters of 3 Ag atoms, by the substrate"], "slab": "It's one free-standing layer. Its cell has 48 atoms.", "method": "Plane-wave PAW DFT in our DFT code, with a dipole correction, a 2×2 k-mesh and 0.03 eV of Gaussian smearing, from which the energies are extrapolated to none. r²SCAN+rVV10 (cutoff 450 eV) chose the structures. PBEsol (420 eV) and rev-vdW-DF2 (420 eV) relaxed those again wherever they give a value, with no wider search. Each of these has its own lattice constant. In our DFT code each final energy had a search for lower electronic states with collinear spins, which doesn't try every magnetic order. There is no spin–orbit, zero-point or thermal term, and no vibrations were calculated. The free atom is in each method's lowest state, which needn't be the real atom's.", "search": "The learned potentials PET-MAD-S v1.6.0 and PET-OMat-S v1.0.0 (with D3) and a third one relaxed 370 random, grown and altered starts, and any that split or came within 4.3 Å of its periodic image was dropped. r²SCAN+rVV10 at 450 eV on a 1×1 k-mesh shifted off Γ began to relax 14 of their low structures, and went on with 6, of which 3 had the full settings. A potential also chose some of the relaxations' steps, but every structure here ends on DFT's own forces (at most 0.06 eV/Å, or 0.08 in the other relaxed methods).", "definitions": "A cluster is heaped if an atom sits on top of others, or stands over 1.2 Å above one and clearly further from the slab, so an upright one counts. Any other is called flat, and can be tilted, puckered or even three-dimensional. Either may be a saddle. One under which a bond of the slab has parted counts apart, as reacted. Reactions, alloying and defects weren't searched for. But for their difference, the energies are of the lower of flat and heaped, and a positive binding is a gain.", "known_errors": "This method missed our own marks against measurements. In r²SCAN+rVV10, dimers' binding on metals had a median error of 47% (0.09 eV; always guessing the measured median gives 34%), too strong in 6 of 14, with the right sign in 10 of 11 changes over 0.1 eV. Lone atoms' binding, nearly all on metals, had a median error of 26% (0.53 eV; always guessing the measured median gives 15%), too strong in 21 of 26, with the right sign in 48 of 62 changes over 0.1 eV. Whether the flat cluster of six is the lower gave the observed wetting in 50 of 59 pairs, and wrongly said 'wets' in 9 and 'does not wet' in 0, while guessing that metals alone are wetted gets 50. No nitride, silica or passivated face was among these. A search of twice the effort from another seed, on 25 random pairs of this sort, ended over 0.1 eV lower for 8 of 129 structures and as much higher for 1 (by at most 1.2 eV, or 11% of that one's binding against free atoms). It found 6 forms that the first hadn't, and missed 3. With a denser mesh (and a metal one layer thicker) or a wider sheet, the binding per atom of 12 clusters of four against free atoms moved by at most 0.09 eV (2%). Heaped less flat moved by at most 0.11 eV (10% of its mean size), but for one case whose new search missed the lowest heap, by 2.0 eV.", "doubts": ["Some of these results are doubtful; see the notes after them."], "energies_eV": {"heaped less flat, for the whole cluster (positive if flat is lower)": {"r²SCAN+rVV10": -0.34, "PBEsol": -0.44, "rev-vdW-DF2": -0.32}, "binding per atom, against lone adatoms": {"r²SCAN+rVV10": 0.4, "PBEsol": 0.25, "rev-vdW-DF2": 0.39}, "binding of the last atom, against a lone adatom": {"r²SCAN+rVV10": 1.23, "PBEsol": 1.01, "rev-vdW-DF2": 1.17}, "energy per atom over the bulk metal": {"r²SCAN+rVV10": 1.29, "PBEsol": 1.14, "rev-vdW-DF2": 1.07}, "binding per atom, against free atoms": {"r²SCAN+rVV10": 1.88, "PBEsol": 1.94, "rev-vdW-DF2": 1.7}}, "agreement_on_the_sign": {"heaped less flat, for the whole cluster (positive if flat is lower)": "all 3 methods agree", "binding per atom, against lone adatoms": "all 3 methods agree"}, "structures_in_r²SCAN+rVV10": {"surface_cell_ang": [[14.53, 0.0], [7.27, 12.59]], "flat": {"shape": "planar", "raised_atoms": 0, "distances_between_neighbours_ang": [2.66, 2.66, 2.67], "each_atom's_nearest_in_the_slab_ang": ["S 2.51", "S 2.58", "S 2.51"], "heights_over_the_clean_slab's_highest_atom_but_H_ang": [2.39, 2.51, 2.38], "largest_move_of_a_slab_atom_but_H_ang": 0.07, "bader_charge_e": 0.67, "atoms'_Hirshfeld_moments_muB": [0.0, 0.0, 0.0], "moment_of_the_cell_muB": 0.0, "work_function_eV": 4.42, "binding_within_the_cluster_lifted_off_and_frozen_eV": 2.84, "binding_of_that_frozen_cluster_to_the_slab_eV": 2.47, "distance_to_its_periodic_image_ang": 11.9, "atoms_from_its_middle_ang": ["Ag 1.33 -0.78 -0.04", "Ag -1.33 -0.76 0.08", "Ag 0.00 1.54 -0.05"], "nearest_slab_atoms_ang": ["S 0.18 2.24 -2.45", "S 2.02 -0.93 -2.45", "S -1.65 -0.93 -2.46"]}, "heaped": {"shape": "planar", "raised_atoms": 1, "distances_between_neighbours_ang": [2.63, 2.64, 2.73], "each_atom's_nearest_in_the_slab_ang": ["S 2.51", "S 4.53", "S 2.56, S 2.83, S 2.83"], "heights_over_the_clean_slab's_highest_atom_but_H_ang": [1.96, 4.09, 1.74], "largest_move_of_a_slab_atom_but_H_ang": 0.13, "bader_charge_e": 0.61, "atoms'_Hirshfeld_moments_muB": [0.0, 0.0, 0.0], "moment_of_the_cell_muB": 0.0, "work_function_eV": 4.44, "binding_within_the_cluster_lifted_off_and_frozen_eV": 2.87, "binding_of_that_frozen_cluster_to_the_slab_eV": 2.78, "distance_to_its_periodic_image_ang": 12.2, "atoms_from_its_middle_ang": ["Ag 1.22 -0.73 -0.64", "Ag -0.10 0.06 1.50", "Ag -1.12 0.67 -0.86"], "nearest_slab_atoms_ang": ["S 2.62 -1.49 -2.58", "S -2.77 1.62 -2.57", "S 0.83 1.64 -2.66", "S -0.99 -1.51 -2.66", "Hf -0.98 0.59 -4.17"]}}, "lone_adatom": {"binding_against_the_free_atom_eV": {"r²SCAN+rVV10": 1.48, "PBEsol": 1.7, "rev-vdW-DF2": 1.31}, "in_r²SCAN+rVV10": {"each_atom's_nearest_in_the_slab_ang": ["S 2.56, S 2.56, S 2.56"], "heights_over_the_clean_slab's_highest_atom_but_H_ang": [1.45], "largest_move_of_a_slab_atom_but_H_ang": 0.16, "bader_charge_e": 0.54, "atoms'_Hirshfeld_moments_muB": [0.0], "moment_of_the_cell_muB": 0.0, "work_function_eV": 4.6}}, "free_atom's_unpaired_electrons": {"r²SCAN+rVV10": 1.0, "PBEsol": 1.0, "rev-vdW-DF2": 1.0, "HSE06+D3(BJ)": 1.0, "r²SCAN+rVV10 in VASP": 1.0}, "bulk_metal_cohesive_energy_eV": {"r²SCAN+rVV10": 3.17, "PBEsol": 3.09, "rev-vdW-DF2": 2.77}, "clean_slab_in_r²SCAN+rVV10": {"band_edges_from_the_vacuum_on_a_3x3_mesh_through_Gamma_eV": [-6.71, -5.08]}, "other_runs": "Those of the lone adatom, the clean slab and the other references are in this pair's record of two atoms, and each smaller cluster's in its own.", "notes_on_the_results": {"doubts": ["The program questioned the state or energy of the lone adatom in HSE06+D3(BJ) (excitonic_instability) and the flat cluster of 2 in HSE06+D3(BJ) (excitonic_instability)."]}, "run_times": ["relaxations with a learned potential, and not DFT, 4 runs (51 atoms): 1 to 12 s each on one shared H100.", "search for a cluster's structures on the learned potential PET-MAD-S v1.6.0 (51 atoms): 210 s on 8 vCPUs (AMD EPYC).", "search for a cluster's structures on the learned potential PET-OMat-S v1.0.0 (51 atoms): 168 s on 8 vCPUs (AMD EPYC).", "r²SCAN+rVV10 points of a first look at a cluster, in our DFT code, 7 runs (51 atoms): 142 to 324 s each on 8 vCPUs (AMD EPYC 9755, Intel Xeon).", "r²SCAN+rVV10 points of a first look at a cluster (first steps chosen on PET-MAD-S v1.6.0, corrected to them), in our DFT code, 3 runs (51 atoms): 220 to 228 s each on 8 vCPUs (AMD EPYC 9755).", "r²SCAN+rVV10 points of a first look at a cluster (first steps chosen on PET-OMat-S v1.0.0, corrected to them), in our DFT code, 4 runs (51 atoms): 139 to 269 s each on 8 vCPUs (AMD EPYC 9755).", "r²SCAN+rVV10 points that relax a cluster, with the search for lower states, in our DFT code, 2 runs (51 atoms): 276 to 770 s each on 16 vCPUs (AMD EPYC, Intel Xeon).", "r²SCAN+rVV10 points that relax a cluster, with the search for lower states (first steps chosen on PET-MAD-S v1.6.0, corrected to them), in our DFT code (51 atoms): 381 s on 16 vCPUs (AMD EPYC).", "PBEsol points that relax a cluster, with the search for lower states, in our DFT code (51 atoms): 215 s on 16 vCPUs (Intel Xeon).", "rev-vdW-DF2 points that relax a cluster, with the search for lower states, in our DFT code (51 atoms): 224 s on 16 vCPUs (Intel Xeon).", "r²SCAN+rVV10 single points of a cluster lifted off its slab, with the search for lower states, in our DFT code, 2 runs (3 atoms): 66 to 144 s each on 8 vCPUs (AMD EPYC 9755).", "PBEsol points that relax a cluster, with the search for lower states (first steps chosen on PET-MAD-S v1.6.0, corrected to them), in our DFT code (51 atoms): 146 s on 16 vCPUs (AMD EPYC).", "rev-vdW-DF2 points that relax a cluster, with the search for lower states (first steps chosen on PET-MAD-S v1.6.0, corrected to them), in our DFT code (51 atoms): 344 s on 16 vCPUs (AMD EPYC 9755)."]}